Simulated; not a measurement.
{"property": "segregation of a dopant, solute or vacancy to a planar fault", "host": "W", "host_structure": "bcc", "fault": "top of the slip by 1/2[1 1 -1] on (1 1 2)", "guest": "Re on a site of W", "series": ["Guests on sites of W at the top of the slip by 1/2[1 1 -1] on (1 1 2) in bcc W"], "definition": "A segregation energy is that of the cell with the guest at a site, less that with it at the reference, 11.1 Å from the fault's middle. A negative one means that the fault binds the guest. The crystal has slipped by 0.43 of the vector, where its energy is highest, so a negative one lowers the barrier to slip.", "method": "r²SCAN, with plane waves and PAW, in a fixed periodic cell of 102 sites, in which the faults lie 22 Å apart and the guest 9.0 Å from its images. The learned potential PET-MAD, which knows no charge, relaxed 15 starts, with the guest or its neighbours pushed off each site. r²SCAN relaxed every atom, from each ideal site, keeping each start's symmetry, with each atomic plane's centre held sideways. The plane waves faded out smoothly about a cutoff of 420 eV, with Gaussian smearing of 0.2 eV, and energies are taken to zero width. It was relaxed on 4×4×1 k-points, and its energy is on 7×7×2. The DFT code's search for lower electronic states ran on each final structure, on the coarser mesh, and included magnetic ones. PBEsol and RPBE repeated the main sites as single points on r²SCAN's structures, at 330 and 330 eV. The structures were scaled by 0.995 for PBEsol and 1.009 for RPBE, which brings the pure host to that functional's own volume. There is no spin–orbit coupling, and no vibration or temperature. Neighbours are listed out to 3.35 Å, or to 1.22 times the nearest one's distance if that is more.", "known_errors": "These segregation energies haven't been checked against measurements. Wider or longer cells, or denser k-meshes, moved the energies of ten substitutional solutes in nonmagnetic elemental metals by 0.005 eV (5%) on average, and at most by 0.02. Larger cells weren't tried in compounds. A search with three times the starts and no symmetry changed one of 13 cases drawn at random, none of them an interstitial, by over 0.01 eV. That was Ni in TiN, by 0.06, which can leave its site in several directions. A metal's expansion is an estimate, corrected by the finer mesh's stress and a guessed stiffness, and can differ by 0.05 Å from its relaxed structure's.", "segregation_energy_on_the_site_nearest_the_fault's_middle_eV": {"r2SCAN": -0.339, "PBEsol": -0.352, "RPBE": -0.342}, "agreement": "The methods agree on the sign. They span 0.013, or 4% of their mean size.", "sites": [{"height_ang": -0.75, "segregation_energy_eV": {"r2SCAN": -0.339, "PBEsol": -0.352, "RPBE": -0.342}, "r2SCAN": {"without_the_guest": {"neighbours_ang": "2 W at 2.713, 5 W at 2.743, 1 W at 2.869, 3 W at 3.168", "bader_charge_e": -0.03}, "neighbours_ang": "1 W at 2.688, 3 W at 2.695, 1 W at 2.711, 2 W at 2.719, 1 W at 2.894, 1 W at 3.133, 2 W at 3.146", "move_off_the_site_ang": 0.05, "bader_charge_e": -0.69, "segregation_on_the_coarser_mesh_eV": -0.349}}, {"height_ang": -2.04, "segregation_energy_eV": {"r2SCAN": -0.207, "PBEsol": -0.214, "RPBE": -0.206}, "r2SCAN": {"without_the_guest": {"neighbours_ang": "1 W at 2.736, 4 W at 2.743, 2 W at 2.747, 1 W at 2.869, 1 W at 3.162, 4 W at 3.169", "bader_charge_e": 0.03}, "neighbours_ang": "1 W at 2.697, 1 W at 2.721, 2 W at 2.733, 2 W at 2.743, 1 W at 2.749, 1 W at 2.868, 1 W at 3.143, 2 W at 3.149, 2 W at 3.174", "move_off_the_site_ang": 0.03, "bader_charge_e": -0.66, "segregation_on_the_coarser_mesh_eV": -0.209}}, {"height_ang": -3.34, "segregation_energy_eV": {"r2SCAN": -0.108}, "r2SCAN": {"without_the_guest": {"neighbours_ang": "1 W at 2.732, 2 W at 2.738, 5 W at 2.745, 1 W at 3.158, 2 W at 3.163, 3 W at 3.170", "bader_charge_e": 0.01}, "neighbours_ang": "2 W at 2.728, 1 W at 2.731, 2 W at 2.737, 3 W at 2.742, 1 W at 3.147, 2 W at 3.157, 3 W at 3.162", "move_off_the_site_ang": 0.0, "bader_charge_e": -0.69, "segregation_on_the_coarser_mesh_eV": -0.108}}, {"height_ang": -9.8, "segregation_energy_eV": {"r2SCAN": 0.007}, "r2SCAN": {"without_the_guest": {"neighbours_ang": "8 W at 2.744, 6 W at 3.169", "bader_charge_e": 0.0}, "neighbours_ang": "8 W at 2.739, 6 W at 3.162", "move_off_the_site_ang": 0.0, "bader_charge_e": -0.71, "segregation_on_the_coarser_mesh_eV": 0.011}}, {"height_ang": -11.09, "role": "the reference", "stands_at_eV": 0.0, "r2SCAN": {"without_the_guest": {"neighbours_ang": "8 W at 2.744, 6 W at 3.169", "bader_charge_e": 0.0}, "neighbours_ang": "8 W at 2.739, 6 W at 3.162", "move_off_the_site_ang": 0.0, "bader_charge_e": -0.72}}], "relaxation_volume_at_the_reference_from_the_cell's_pressure_r2SCAN_ang3": -1.1, "clean_fault_r2SCAN": {"energy_mJ_per_m2": 2019, "expansion_along_the_normal_ang": 0.19, "volume_for_each_site_ang3": 16.05}, "perfect_crystal_r2SCAN": {"space_group": "Im-3m (229)", "unstrained_cell_to_which_the_indices_refer": {"a_ang": 3.169, "b_ang": 3.169, "c_ang": 3.169, "alpha": 90.0, "beta": 90.0, "gamma": 90.0}, "bulk_modulus_at_fixed_shape_and_sites_GPa": 319}, "structures_r2SCAN": {"about": "The atoms are those nearest the guest, in Å from it, with z along the fault's normal.", "cell_ang": [[0.0, -8.963, 0.0], [8.233, 4.482, 0.0], [0.65, -2.241, 22.181]], "at_a_height_of_-0.75_ang": ["Re 0.000 0.000 0.000", "W 2.687 -0.003 0.057", "W -0.274 2.197 1.535", "W 0.909 -0.002 -2.537", "W -0.273 -2.199 1.534", "W -2.711 -0.002 0.057", "W -0.915 2.239 -1.238", "W -0.914 -2.242 -1.239", "W 0.654 -0.002 2.819", "W -1.833 -0.002 -2.541", "W 1.824 2.243 -1.236", "W 1.824 -2.246 -1.236", "W -2.107 -0.002 2.857", "W 2.482 2.252 1.560", "W 2.485 -2.257 1.561", "W -3.014 2.231 1.557", "W -3.017 -2.235 1.557", "W 3.391 -0.002 2.838", "W -0.003 2.239 -3.814", "W -0.003 -2.243 -3.814", "W 3.650 -0.002 -2.531", "W -3.664 2.243 -1.233", "W -3.663 -2.247 -1.233", "W 0.004 -4.484 0.062", "W -1.181 2.236 4.134", "W -1.181 -2.240 4.133", "W 1.558 2.237 4.135", "W 1.558 -2.241 4.135"], "at_the_reference": ["Re 0.000 0.000 0.000", "W 0.913 -2.237 1.291", "W 0.915 0.000 -2.582", "W -0.915 0.000 2.582", "W -0.913 2.237 -1.291", "W 0.913 2.237 1.291", "W -0.913 -2.237 -1.291", "W 2.740 0.000 0.000", "W -2.740 0.000 0.000", "W 1.825 0.000 2.580", "W -1.825 0.000 -2.580", "W 1.826 -2.237 -1.290", "W -1.826 2.237 1.290", "W 1.826 2.237 -1.290", "W -1.826 -2.237 1.290", "W 0.000 -2.239 -3.877", "W 0.000 2.239 3.877", "W 0.000 2.239 -3.877", "W 0.000 -2.239 3.877", "W -3.658 0.000 2.584", "W 3.658 0.000 -2.584", "W 3.658 -2.240 1.291", "W -3.658 2.240 -1.291", "W 3.657 2.240 1.291", "W -3.657 -2.240 -1.291", "W 0.000 4.482 0.000"]}, "run_times": ["r²SCAN relaxation of the perfect crystal, in the DFT code (1 atoms): 11 s on 8 vCPUs (AMD EPYC).", "r²SCAN single points of the perfect crystal, in the DFT code (17 atoms): 306 s on 8 vCPUs (AMD EPYC).", "r²SCAN relaxations and single points along a slip, in the DFT code, 2 runs (17 atoms): 165 to 1,400 s each on 16 vCPUs (AMD EPYC).", "a search of a guest's sites and forms on the learned potential PET-MAD (102 atoms): 31 s on 16 vCPUs (AMD EPYC).", "r²SCAN runs of the wide cell without a guest, in the DFT code, 2 runs (102 atoms): 356 to 457 s each on 16 vCPUs (AMD EPYC, Intel Xeon).", "r²SCAN relaxation and single point of a guest at one site, in the DFT code, 5 runs (102 atoms): 1,237 to 4,226 s each on 16 vCPUs (AMD EPYC, Intel Xeon).", "PBEsol search for the perfect crystal's volume, in the DFT code (1 atoms): 5 s on 8 vCPUs (AMD EPYC).", "PBEsol single points on r²SCAN's structures, in the DFT code, 3 runs (102 atoms): 350 to 810 s each on 16 vCPUs (AMD EPYC, AMD EPYC 9755, Intel Xeon).", "RPBE search for the perfect crystal's volume, in the DFT code (1 atoms): 5 s on 8 vCPUs (AMD EPYC).", "RPBE single points on r²SCAN's structures, in the DFT code, 3 runs (102 atoms): 556 to 1,685 s each on 16 vCPUs (AMD EPYC 9755, Intel Xeon, Intel Xeon 6975P-C)."]}